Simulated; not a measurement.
{"material": "I4/mcm CsN₃(112) on P-3m1 Er₂O₂Se(01-11)", "family": "junctions of semiconductors and insulators", "design": {"substrate": "Er2O2Se", "film": "CsN3", "fit": 1}, "method": "One abrupt interface between two stoichiometric slabs in vacuum, at 0 K, with the film strained to the substrate. Indices are on the axes of each space group's standard setting. Each crystal was relaxed beforehand in r²SCAN+rVV10 in VASP. The learned potential PET-MAD ranked its faces and endings, and with D3 chose the arrangement, and but for magnetic metals and some other magnets set the film's thinning and inner displacements and each slab's far face, which DFT holds as they are. r²SCAN+rVV10 in our DFT code (PAW, 480 eV, dipole correction) relaxed up to 6 Å on each side of the interface, and the same atoms of each slab alone, for up to three pairs of endings. The values are those of the pair with the highest work of separation less the cost of its two cuts, which is the potential's less what the bare slabs gain in DFT. Band edges are those of the unstrained bulk crystals in HSE06, plus any spin–orbit shift from r²SCAN in VASP, lined up by the atoms' potentials in each slab's middle, and followed to the interface along any field there.", "check_against_measurements": {"summary": "The valence offsets were compared with published measurements on 103 pairs, whatever face was measured, and the conduction offsets on 40, many of them derived from measured gaps. They were 0.91 and 0.93 eV off (root mean square). Half of the valence offsets were within 0.38 eV, but 19 missed by over 1 eV, and the worst by 3.9 eV. Sorted afterwards, those with a face that is said to be made neutral by a partly filled plane, or with a warning of a field, did no better than predicting no change, and those with a gap of over 6 eV were about 1.2 eV off. The work and the dipole are unchecked. About a fifth of the library was added after this comparison: most of its magnets, ordered alloys and semimetals, every crystal of over 24 atoms, and those with Pr, Nd or a noble gas.", "properties": {"valence offset": {"bar": "missed, with a mean error in a change of 0.92 eV, against a bar of 0.35 and 1.76 for predicting no change", "least_change_taken_as_resolved": "0.95 eV"}, "conduction offset": {"bar": "missed, with a mean error in a change of 0.70 eV, against a bar of 0.35 and 1.42 for predicting no change", "least_change_taken_as_resolved": "0.95 eV"}}}, "known_limit": "Where our DFT code holds a lanthanide's 4f shell in the core, it uses pslibrary's PAW files with an added f projector. That projector was set by agreement with VASP, so a repeat in VASP isn't wholly independent. Our DFT code often warns that a k-mesh, which is shifted off Γ, lacks the crystal's symmetry. For 107 bulk crystals with that warning, the HSE06 gaps were within 0.1 eV of VASP's. Its effect on the slabs is untested.", "warnings": ["The 4f electrons of Er are held in the core, as for a trivalent atom, by pslibrary's PAW files with an added f projector that was set by agreement with VASP.", "Nothing tests how far the two crystals would react in time, or whether this interface could be grown. Other faces, endings or oxygen contents can give very different values."], "caution": "Some of these results are doubtful; see the notes after them.", "substrate": {"formula": "Er2O2Se", "space_group": "P-3m1", "lattice_lengths_A": [3.767, 3.767, 6.712], "face": "(01-11)", "cells_in_the_ending": 1, "outer_planes_before_relaxing": "O, Er₂Se at 0.9 Å, O at 1.7 Å, O at 2.9 Å", "on_the_relaxed_bare_face": "each element's outermost atom lies at a depth of 0.0 Å for O, 0.4 Å for Se and 0.6 Å for Er", "hse06_gap_eV": 2.97, "r2scan_rvv10_gap_without_spin_orbit_coupling_eV": 2.5, "spin_orbit_coupling_included": true, "bare_ionisation_energy_eV": 5.29, "bare_electron_affinity_eV": 2.31}, "film": {"formula": "CsN3", "space_group": "I4/mcm", "lattice_lengths_A": [6.496, 6.496, 7.977], "face": "(112)", "cells_in_the_ending": 1, "outer_planes_before_relaxing": "N, Cs₂N₄ at 0.8 Å, N at 1.6 Å", "on_the_relaxed_bare_face": "each element's outermost atom lies at a depth of 0.0 Å for N and 0.2 Å for Cs", "note": "The lattice lengths are the unstrained crystal's, and the bare levels the strained film's.", "hse06_gap_eV": 5.4, "r2scan_rvv10_gap_without_spin_orbit_coupling_eV": 4.51, "spin_orbit_coupling_included": true, "bare_ionisation_energy_eV": 5.52, "bare_electron_affinity_eV": 0.11}, "fit": "2 cells of CsN₃(112) on 4 of Er₂O₂Se(01-11), with [1-10] along [10-1-1], in 112.5 Å² and 236 atoms; the film is strained by +2.2% and −1.6% in the plane and +0.6% along its normal", "values": {"valence_offset_eV": -1.96, "conduction_offset_eV": 0.47, "work_of_separation_J_per_m2": 0.51, "shortest_distance_across_A": 2.45, "interface_dipole_eV": -1.73, "alignment": "straddling (type I), with the lower conduction edge in Er₂O₂Se and the higher valence edge in Er₂O₂Se"}, "standard_errors": {}, "definitions": {"valence_offset_eV": "The film's valence edge less the substrate's.", "conduction_offset_eV": "The film's conduction edge less the substrate's.", "work_of_separation_J_per_m2": "The energy to part the interface into two relaxed slabs, with the film still strained.", "shortest_distance_across_A": "The shortest distance between an atom of the substrate and one of the film.", "interface_dipole_eV": "How far joining raises the film's levels against the substrate's, from where a common vacuum level puts them."}, "search": ["the learned potential PET-MAD, with D3's dispersion, relaxed 32 placings, and has a work of separation of 0.51 J/m² for this one", "Er₂O₂Se ends, before relaxing and in one cell of its face, in O, Er₂Se at 0.9 Å, O at 1.7 Å, O at 2.9 Å", "CsN₃ ends, before relaxing and in one cell of its face, in N, Cs₂N₄ at 0.8 Å, N at 1.6 Å", "the potential has no spin, and was given Y in place of Er"], "other_endings": [], "bonding": "shortest distance across 2.45 Å (N–Er, the film's atom first); contacts within 1.17 times their covalent radii and 0.7 Å of both atoms' shortest: N–Er 3.6 per nm² at 2.45–2.55 Å, Cs–O 1.8 per nm² at 3.01–3.02 Å, Cs–Se 3.6 per nm² at 3.66–3.96 Å, Cs–Er 3.6 per nm² at 3.67–3.97 Å", "structure": {"cell_A": [[5.651, 7.463, 0.0], [-9.418, 7.463, 0.0], [0.0, 0.0, 51.2]], "symbols": "O Er Se Er O O Er Se Er O O Er Se Er O O Er Se Er O O Er Se Er O O Er Se Er O O Er Se Er O O Er Se Er O O Er Se Er O O Er Se Er O O Er Se Er O O Er Se Er O O Er Se Er O O Er Se Er O O Er Se Er O O Er Se Er O O Er Se Er O O Er Se Er O O Er Se Er O O Er Se Er O O Er Se Er O O Er Se Er O O Er Se Er O O Er Se Er O O Er Se Er O O Er Se Er O O Er Se Er O O Er Se Er O N Cs Cs N N N N N N Cs Cs N N N N N N Cs Cs N N N N N N Cs Cs N N N N N N Cs Cs N N N N N N Cs Cs N N N N N N Cs Cs N N N N N N Cs Cs N N N N N N Cs Cs N N N N N N Cs Cs N N N N N N Cs Cs N N N N N N Cs Cs N N N N N", "substrate_atoms": 140, "positions_from_the_learned_potential_A": [[-3.77, 11.88, 6.77], [-1.88, 10.89, 7.38], [-3.77, 8.55, 7.25], [-3.77, 13.83, 7.75], [-1.88, 12.88, 8.5], [-1.88, 10.35, 9.58], [-3.77, 9.36, 10.33], [-3.77, 14.61, 10.52], [-1.88, 12.36, 10.66], [-3.77, 11.37, 11.37], [-3.77, 8.92, 12.63], [-1.88, 7.94, 13.36], [-1.88, 13.17, 13.49], [-3.77, 10.93, 13.61], [-1.88, 9.96, 14.34], [-1.88, 7.49, 15.56], [-7.53, 6.51, 16.3], [-3.77, 11.74, 16.42], [-1.88, 9.51, 16.54], [-3.77, 8.53, 17.28], [-7.53, 6.06, 18.5], [-3.77, 12.55, 19.23], [-1.88, 10.32, 19.35], [-3.77, 8.08, 19.48], [-3.77, 14.57, 20.21], [-3.78, 12.11, 21.47], [-1.87, 11.11, 22.17], [-3.78, 8.89, 22.29], [-3.78, 14.13, 22.5], [-1.88, 13.14, 23.2], [-1.86, 10.61, 24.32], [-3.77, 9.68, 25.03], [-5.62, 7.48, 25.62], [-1.91, 12.63, 25.36], [-3.7, 11.57, 26.08], [-0.0, 11.88, 6.77], [-3.77, 3.43, 7.38], [0.0, 8.55, 7.25], [-5.65, 6.37, 7.75], [-3.77, 5.41, 8.5], [1.88, 10.35, 9.58], [-0.0, 9.36, 10.33], [-5.65, 7.15, 10.52], [-3.77, 4.9, 10.66], [0.0, 11.37, 11.37], [0.0, 8.92, 12.63], [1.88, 7.94, 13.36], [-3.77, 5.71, 13.49], [0.0, 10.93, 13.61], [1.88, 9.96, 14.34], [1.88, 7.49, 15.56], [-3.77, 6.51, 16.3], [0.0, 11.74, 16.42], [1.88, 9.51, 16.54], [0.0, 8.53, 17.28], [-3.77, 6.06, 18.5], [-5.65, 5.09, 19.23], [1.88, 10.32, 19.35], [-0.0, 8.08, 19.48], [-5.65, 7.1, 20.21], [-5.64, 4.66, 21.46], [-3.79, 3.67, 22.24], [0.01, 8.87, 22.36], [-5.63, 6.67, 22.51], [-3.77, 5.68, 23.28], [-3.79, 3.17, 24.42], [-0.01, 9.69, 25.28], [-1.91, 7.44, 25.5], [-3.75, 5.14, 25.62], [-0.07, 11.72, 26.06], [1.88, 4.42, 6.77], [-5.65, 10.89, 7.38], [-7.53, 8.55, 7.25], [1.88, 6.37, 7.75], [3.77, 5.41, 8.5], [-5.65, 10.35, 9.58], [-7.53, 9.36, 10.33], [1.88, 7.15, 10.52], [-5.65, 12.36, 10.66], [1.88, 3.9, 11.37], [-7.53, 8.92, 12.63], [-5.65, 7.94, 13.36], [3.77, 5.71, 13.49], [1.88, 3.47, 13.61], [-5.65, 9.96, 14.34], [-5.65, 7.49, 15.56], [3.77, 6.51, 16.3], [1.88, 4.28, 16.42], [-5.65, 9.51, 16.54], [-7.53, 8.53, 17.28], [3.77, 6.06, 18.5], [1.88, 5.09, 19.23], [-5.65, 10.32, 19.35], [-7.53, 8.08, 19.48], [1.88, 7.1, 20.21], [1.89, 4.66, 21.46], [-5.67, 11.13, 22.22], [-7.53, 8.87, 22.36], [1.89, 6.67, 22.51], [3.76, 5.69, 23.26], [-5.67, 10.63, 24.41], [-7.54, 9.69, 25.28], [5.64, 7.46, 25.5], [3.79, 5.16, 25.56], [1.83, 4.27, 26.06], [-1.88, 4.42, 6.77], [-0.0, 3.43, 7.38], [3.77, 8.55, 7.25], [-1.89, 6.37, 7.75], [-0.0, 5.41, 8.5], [0.0, 2.88, 9.58], [-1.88, 1.9, 10.33], [-1.88, 7.15, 10.52], [0.0, 4.9, 10.66], [-1.88, 3.9, 11.37], [3.77, 8.92, 12.63], [0.0, 0.48, 13.36], [0.0, 5.71, 13.49], [-1.88, 3.47, 13.61], [0.0, 2.49, 14.34], [-0.0, 0.03, 15.56], [0.0, 6.51, 16.3], [-1.88, 4.28, 16.42], [-0.0, 2.04, 16.54], [3.77, 8.53, 17.28], [-0.0, 6.06, 18.5], [-1.88, 5.09, 19.23], [0.0, 2.85, 19.35], [3.77, 8.08, 19.48], [-1.88, 7.1, 20.21], [-1.89, 4.65, 21.47], [0.01, 3.65, 22.17], [3.76, 8.89, 22.29], [-1.9, 6.66, 22.51], [0.0, 5.68, 23.22], [0.03, 3.15, 24.33], [-1.88, 2.21, 25.03], [1.91, 7.49, 25.61], [-0.02, 5.17, 25.38], [-1.81, 4.09, 26.1], [-0.13, 8.22, 44.43], [-0.07, 5.16, 44.26], [2.86, 8.81, 44.25], [-0.96, 8.86, 43.92], [-3.75, 5.14, 44.18], [-3.15, 6.14, 44.25], [-4.36, 4.13, 44.12], [2.9, 5.77, 43.4], [-1.15, 3.0, 42.07], [0.2, 10.97, 41.19], [-2.76, 7.17, 41.21], [-1.72, 3.49, 41.16], [1.08, 7.22, 41.22], [1.8, 8.15, 41.2], [0.35, 6.3, 41.23], [-2.28, 3.98, 40.25], [-1.29, 8.98, 39.22], [-0.41, 5.7, 38.09], [2.28, 9.18, 38.1], [3.29, 5.57, 38.09], [0.47, 1.83, 38.09], [1.03, 2.88, 38.09], [-0.09, 0.79, 38.09], [3.15, 5.89, 36.96], [-2.09, 3.65, 36.19], [4.44, 7.83, 35.06], [1.48, 3.85, 35.07], [-2.22, 3.96, 35.06], [0.61, 7.69, 35.06], [1.17, 8.74, 35.06], [0.05, 6.65, 35.06], [-2.36, 4.29, 33.93], [-1.26, 9.16, 33.08], [-0.88, 6.14, 31.95], [1.76, 9.79, 31.94], [2.87, 6.13, 32.04], [-0.0, 2.34, 31.92], [0.73, 3.26, 31.87], [-0.74, 1.42, 31.97], [2.4, 6.7, 31.13], [-2.16, 4.06, 29.54], [4.17, 8.43, 28.83], [1.14, 4.7, 28.99], [-2.88, 4.66, 28.83], [-0.3, 8.36, 28.38], [-0.18, 9.33, 27.73], [-0.44, 7.42, 29.05], [-3.62, 5.26, 28.14], [-4.84, 11.95, 44.43], [-4.78, 8.89, 44.26], [-1.84, 12.54, 44.25], [3.74, 5.13, 43.92], [0.95, 1.4, 44.18], [1.56, 2.41, 44.25], [-9.07, 7.86, 44.12], [-1.8, 9.5, 43.4], [-5.86, 6.73, 42.07], [4.91, 7.24, 41.19], [1.95, 3.44, 41.21], [-6.43, 7.22, 41.16], [-3.63, 10.95, 41.22], [-2.91, 11.88, 41.2], [-4.36, 10.03, 41.23], [-6.99, 7.71, 40.25], [3.42, 5.25, 39.22], [-5.12, 9.43, 38.09], [-2.43, 12.91, 38.1], [-1.42, 9.3, 38.09], [-4.24, 5.56, 38.09], [-3.68, 6.61, 38.09], [-4.8, 4.52, 38.09], [-1.56, 9.62, 36.96], [-6.8, 7.38, 36.19], [-0.27, 11.56, 35.06], [-3.23, 7.58, 35.07], [-6.93, 7.7, 35.06], [-4.1, 11.42, 35.06], [-3.54, 12.47, 35.06], [-4.66, 10.38, 35.06], [-7.07, 8.02, 33.93], [3.34, 5.57, 32.96], [-5.57, 9.89, 31.99], [-3.0, 13.43, 31.95], [-1.77, 9.65, 32.14], [-4.74, 6.1, 31.88], [-4.03, 7.03, 31.82], [-5.46, 5.17, 31.95], [-2.27, 10.14, 31.19], [-7.32, 7.67, 29.36], [-0.95, 12.03, 28.96], [-3.64, 8.33, 28.87], [-7.48, 8.5, 28.55], [-4.95, 12.22, 28.73], [3.97, 5.53, 28.0], [-4.46, 11.47, 29.49], [-7.66, 9.36, 27.76]], "relaxed_positions_A": [[-3.77, 11.88, 6.77], [-1.88, 10.89, 7.38], [-3.77, 8.55, 7.25], [-3.77, 13.83, 7.75], [-1.88, 12.88, 8.5], [-1.88, 10.35, 9.58], [-3.77, 9.36, 10.33], [-3.77, 14.61, 10.52], [-1.88, 12.36, 10.66], [-3.77, 11.37, 11.37], [-3.77, 8.92, 12.63], [-1.88, 7.94, 13.36], [-1.88, 13.17, 13.49], [-3.77, 10.93, 13.61], [-1.88, 9.96, 14.34], [-1.88, 7.49, 15.56], [-7.53, 6.51, 16.3], [-3.77, 11.74, 16.42], [-1.88, 9.51, 16.54], [-3.77, 8.53, 17.28], [-7.53, 6.06, 18.5], [-3.77, 12.55, 19.23], [-1.88, 10.32, 19.35], [-3.77, 8.08, 19.48], [-3.77, 14.57, 20.21], [-3.77, 12.11, 21.43], [-1.87, 11.12, 22.11], [-3.78, 8.88, 22.25], [-3.78, 14.12, 22.44], [-1.88, 13.15, 23.12], [-1.87, 10.62, 24.23], [-3.77, 9.69, 24.92], [-5.62, 7.5, 25.55], [-1.91, 12.62, 25.23], [-3.71, 11.59, 25.94], [-0.0, 11.88, 6.77], [-3.77, 3.43, 7.38], [0.0, 8.55, 7.25], [-5.65, 6.37, 7.75], [-3.77, 5.41, 8.5], [1.88, 10.35, 9.58], [-0.0, 9.36, 10.33], [-5.65, 7.15, 10.52], [-3.77, 4.9, 10.66], [0.0, 11.37, 11.37], [0.0, 8.92, 12.63], [1.88, 7.94, 13.36], [-3.77, 5.71, 13.49], [0.0, 10.93, 13.61], [1.88, 9.96, 14.34], [1.88, 7.49, 15.56], [-3.77, 6.51, 16.3], [0.0, 11.74, 16.42], [1.88, 9.51, 16.54], [0.0, 8.53, 17.28], [-3.77, 6.06, 18.5], [-5.65, 5.09, 19.23], [1.88, 10.32, 19.35], [0.0, 8.08, 19.48], [-5.65, 7.1, 20.21], [-5.64, 4.66, 21.43], [-3.78, 3.69, 22.17], [0.01, 8.87, 22.31], [-5.64, 6.66, 22.45], [-3.77, 5.68, 23.2], [-3.78, 3.17, 24.32], [-0.01, 9.71, 25.13], [-1.9, 7.46, 25.44], [-3.75, 5.13, 25.45], [-0.06, 11.74, 25.89], [1.88, 4.42, 6.77], [-5.65, 10.89, 7.38], [-7.53, 8.55, 7.25], [1.88, 6.37, 7.75], [3.77, 5.41, 8.5], [-5.65, 10.35, 9.58], [-7.53, 9.36, 10.33], [1.88, 7.15, 10.52], [-5.65, 12.36, 10.66], [1.88, 3.9, 11.37], [-7.53, 8.92, 12.63], [-5.65, 7.94, 13.36], [3.77, 5.71, 13.49], [1.88, 3.47, 13.61], [-5.65, 9.96, 14.34], [-5.65, 7.49, 15.56], [3.77, 6.51, 16.3], [1.88, 4.28, 16.42], [-5.65, 9.51, 16.54], [-7.53, 8.53, 17.28], [3.77, 6.06, 18.5], [1.88, 5.09, 19.23], [-5.65, 10.32, 19.35], [-7.53, 8.08, 19.48], [1.88, 7.1, 20.21], [1.89, 4.66, 21.43], [-5.67, 11.15, 22.16], [-7.53, 8.87, 22.31], [1.89, 6.66, 22.45], [3.77, 5.69, 23.18], [-5.66, 10.63, 24.31], [-7.54, 9.71, 25.13], [5.64, 7.47, 25.44], [3.78, 5.15, 25.41], [1.83, 4.27, 25.89], [-1.88, 4.42, 6.77], [-0.0, 3.43, 7.38], [3.77, 8.55, 7.25], [-1.89, 6.37, 7.75], [-0.0, 5.41, 8.5], [0.0, 2.88, 9.58], [-1.88, 1.9, 10.33], [-1.88, 7.15, 10.52], [0.0, 4.9, 10.66], [-1.88, 3.9, 11.37], [3.77, 8.92, 12.63], [0.0, 0.48, 13.36], [0.0, 5.71, 13.49], [-1.88, 3.47, 13.61], [0.0, 2.49, 14.34], [0.0, 0.03, 15.56], [0.0, 6.51, 16.3], [-1.88, 4.28, 16.42], [0.0, 2.04, 16.54], [3.77, 8.53, 17.28], [0.0, 6.06, 18.5], [-1.88, 5.09, 19.23], [0.0, 2.85, 19.35], [3.77, 8.08, 19.48], [-1.88, 7.1, 20.21], [-1.89, 4.65, 21.44], [0.01, 3.66, 22.11], [3.76, 8.88, 22.25], [-1.9, 6.66, 22.44], [-0.0, 5.69, 23.12], [0.01, 3.15, 24.23], [-1.88, 2.22, 24.92], [1.91, 7.5, 25.52], [-0.03, 5.15, 25.23], [-1.82, 4.11, 25.95], [-0.08, 8.11, 44.19], [-0.02, 5.06, 44.02], [2.91, 8.71, 44.0], [-0.92, 8.75, 43.68], [-3.71, 5.03, 43.94], [-3.1, 6.04, 44.01], [-4.32, 4.02, 43.88], [2.95, 5.67, 43.16], [-1.1, 2.9, 41.83], [0.25, 10.87, 40.95], [-2.72, 7.07, 40.97], [-1.67, 3.38, 40.92], [1.12, 7.12, 40.98], [1.84, 8.05, 40.96], [0.4, 6.19, 40.99], [-2.24, 3.87, 40.01], [-1.24, 8.88, 38.98], [-0.37, 5.59, 37.84], [2.33, 9.08, 37.86], [3.33, 5.46, 37.85], [0.52, 1.73, 37.85], [1.07, 2.77, 37.84], [-0.04, 0.68, 37.85], [3.2, 5.78, 36.72], [-2.04, 3.54, 35.95], [4.48, 7.72, 34.81], [1.52, 3.74, 34.83], [-2.18, 3.86, 34.82], [0.66, 7.59, 34.82], [1.21, 8.63, 34.81], [0.1, 6.54, 34.82], [-2.31, 4.18, 33.69], [-1.27, 9.12, 32.92], [-0.88, 6.11, 31.76], [1.73, 9.71, 31.68], [2.87, 6.05, 31.91], [0.0, 2.32, 31.75], [0.74, 3.24, 31.68], [-0.73, 1.4, 31.82], [2.38, 6.63, 31.01], [-2.25, 4.05, 29.45], [4.17, 8.39, 28.65], [1.02, 4.76, 28.75], [-2.94, 4.65, 28.72], [-0.22, 8.51, 28.32], [-0.12, 9.42, 27.57], [-0.33, 7.63, 29.07], [-3.64, 5.27, 28.0], [-4.79, 11.84, 44.19], [-4.73, 8.79, 44.02], [-1.8, 12.44, 44.0], [3.79, 5.02, 43.68], [1.0, 1.3, 43.94], [1.61, 2.31, 44.01], [-9.02, 7.76, 43.88], [-1.76, 9.4, 43.16], [-5.81, 6.63, 41.83], [4.96, 7.14, 40.95], [1.99, 3.34, 40.97], [-6.38, 7.12, 40.92], [-3.59, 10.85, 40.98], [-2.86, 11.78, 40.96], [-4.31, 9.93, 40.99], [-6.94, 7.6, 40.01], [3.47, 5.15, 38.98], [-5.08, 9.32, 37.84], [-2.38, 12.81, 37.86], [-1.38, 9.19, 37.85], [-4.19, 5.46, 37.85], [-3.63, 6.5, 37.84], [-4.75, 4.42, 37.85], [-1.51, 9.52, 36.72], [-6.75, 7.27, 35.95], [-0.23, 11.45, 34.81], [-3.18, 7.48, 34.83], [-6.89, 7.59, 34.82], [-4.05, 11.32, 34.82], [-3.49, 12.36, 34.81], [-4.61, 10.28, 34.82], [-7.02, 7.91, 33.69], [3.36, 5.47, 32.81], [-5.57, 9.84, 31.72], [-2.98, 13.41, 31.76], [-1.79, 9.65, 32.0], [-4.72, 6.06, 31.71], [-4.0, 7.0, 31.65], [-5.44, 5.13, 31.78], [-2.29, 10.18, 31.08], [-7.32, 7.8, 29.31], [-0.98, 12.13, 28.75], [-3.56, 8.35, 28.64], [-7.47, 8.59, 28.46], [-4.95, 12.26, 28.61], [3.86, 5.46, 27.85], [-4.36, 11.62, 29.39], [-7.63, 9.41, 27.62]], "largest_force_eV_per_A": 0.069}, "notes_on_the_results": {"warnings": ["In the slab of CsN₃, the elements' potentials have shifted from the bulk's by amounts that differ by 0.34 eV, and their mean places its edges.", "The joined cell has rearranged, moving an atom of N in CsN₃ by 1.7 Å, and another search could end elsewhere.", "In the joined cell, through much of the slab of CsN₃, some distances between neighbours have changed by about 0.5 Å beyond any strain, so it may no longer have the structure that is named."]}, "run_times": ["structure search with the learned potential PET-MAD and D3 (236 atoms): 1,226 s on 16 vCPUs (AMD EPYC).", "r²SCAN+rVV10 potentials and edges of a bulk crystal in our DFT code, 2 runs (5 to 8 atoms): 4 to 6 s each on 16 vCPUs (AMD EPYC).", "HSE06 band edges of a bulk crystal in our DFT code (5 atoms): 28 s on 16 vCPUs (AMD EPYC).", "HSE06 band edges of a bulk crystal in our DFT code (8 atoms): 7 s on 16 vCPUs (AMD EPYC).", "r²SCAN+rVV10 relaxation of a slab in our DFT code, 3 runs (96 to 236 atoms): 77 to 1,832 s each on 16 vCPUs (AMD EPYC, Intel Xeon).", "r²SCAN+rVV10 single point of a slab in our DFT code, 3 runs (96 to 236 atoms): 30 to 294 s each on 16 vCPUs (AMD EPYC, Intel Xeon)."]}